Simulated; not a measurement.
{"material": "P6/mmm TaB₂(0001) on R-3 In₆WO₁₂(0001)", "family": "metals on semiconductors and insulators", "design": {"substrate": "In6WO12", "film": "TaB2", "fit": 1}, "method": "One abrupt interface between two stoichiometric slabs in vacuum, at 0 K, with the film strained to the substrate. Indices are on the axes of each space group's standard setting. Each crystal was relaxed beforehand in r²SCAN+rVV10 in VASP. The learned potential PET-MAD ranked its faces and endings, and with D3 chose the arrangement, and but for magnetic metals and some other magnets set the film's thinning and inner displacements and each slab's far face, which DFT holds as they are. r²SCAN+rVV10 in our DFT code (PAW, 480 eV, dipole correction) relaxed up to 6 Å on each side of the interface, and the same atoms of each slab alone, for up to three pairs of endings. The values are those of the pair with the highest work of separation less the cost of its two cuts, which is the potential's less what the bare slabs gain in DFT. Band edges are those of the unstrained bulk crystals in HSE06, plus any spin–orbit shift from r²SCAN in VASP, lined up by the atoms' potentials in each slab's middle, and followed to the interface along any field there.", "check_against_measurements": {"summary": "The barriers were compared with published measurements on 249 pairs, whatever face was measured and with a pair's two barriers related by its measured gap, and were 0.45 eV off for electrons and 0.53 for holes (root mean square), with the largest misses on wide gaps. Their differences between two substrates under one metal beat predicting none, though for electrons only narrowly without the gaps of over 5 eV, but those between two metals on one substrate didn't: they were 0.44 eV off against 0.38, though 70% of those measured at 0.2 eV or more had the right sign. The works were compared with those of 62 pairs, mostly from liquid drops on ceramics or glass and then raised by 28% (the median by which the solid metals' calculated surface energies exceed their liquids' measured surface tensions), and were 0.76 J/m² too high on average, most of all on nitrides, SiC and diamond, and their differences were worse than predicting none (1.04 against 0.54 J/m²). The dipole is unchecked. Where two metals' barriers were calculated to differ by 0.65 eV or more, the measured difference was typically a third of that, so a ranking of metals is the calculation's, and may not hold in real contacts. The 25 electron barriers that were calculated at 0.6 eV or less, with 1.5 eV or more for holes, were 0.5 eV too low on average. About a fifth of the library was added after this comparison: most of its magnets, ordered alloys and semimetals, every crystal of over 24 atoms, and those with Pr, Nd or a noble gas. Eleven electron barriers with those metals, seven of them Cr's, were then 0.77 eV off, or 0.43 without Cr on BN, which was 2.2 eV too low. Three more were stopped unfinished.", "properties": {"electron barrier": {"bar": "missed, with an error in a change of substrate of 0.63 eV, against a bar of 0.40 and 1.31 for predicting no change", "least_change_taken_as_resolved": "0.65 eV"}, "hole barrier": {"bar": "missed, with an error in a change of substrate of 0.80 eV, against a bar of 0.40 and 1.71 for predicting no change", "least_change_taken_as_resolved": "0.8 eV"}}, "failed": {"a barrier's change between two metals on one substrate": "an error of 0.44 eV, against a bar of 0.40 and 0.38 for predicting no change", "work of separation": "an error in a change of 1.04 J/m², against a bar of 0.45 and 0.54 for predicting no change"}}, "known_limit": "Against measurements of liquid metals on crystals with a gap, this method's works of separation did worse than predicting no change. They are those of ideal, clean faces, and can be many times the measured ones, above all on diamond, SiC and nitrides.", "warnings": ["Nothing tests how far the two crystals would react in time, or whether this interface could be grown. Other faces, endings or oxygen contents can give very different values."], "caution": "Some of these results are doubtful; see the notes after them.", "substrate": {"formula": "In6WO12", "space_group": "R-3", "lattice_lengths_A": [9.497, 9.497, 8.948], "face": "(0001)", "cells_in_the_ending": 1, "outer_planes_before_relaxing": "O₃, O₃ at 0.5 Å, In₃W at 0.9 Å, In₃ at 1.3 Å", "on_the_relaxed_bare_face": "each element's outermost atom lies at a depth of 0.0 Å for O, 0.8 Å for W and 0.9 Å for In", "hse06_gap_eV": 3.72, "r2scan_rvv10_gap_without_spin_orbit_coupling_eV": 2.7, "spin_orbit_coupling_included": true, "bare_ionisation_energy_eV": 8.07, "bare_electron_affinity_eV": 4.35}, "film": {"formula": "TaB2", "space_group": "P6/mmm", "lattice_lengths_A": [3.082, 3.082, 3.31], "face": "(0001)", "cells_in_the_ending": 1, "outer_planes_before_relaxing": "Ta, B₂ at 1.7 Å", "on_the_relaxed_bare_face": "each element's outermost atom lies at a depth of 0.0 Å for Ta and 1.5 Å for B", "note": "The lattice lengths are the unstrained crystal's, and the bare levels the strained film's.", "bare_work_function_eV": 4.89}, "fit": "9 cells of TaB₂(0001) on 1 of In₆WO₁₂(0001), with [2-1-10] along [11-20], in 78.1 Å² and 241 atoms; the film is strained by +2.7% and +2.7% in the plane and −1.5% along its normal", "values": {"electron_barrier_eV": 0.2, "hole_barrier_eV": 3.52, "work_of_separation_J_per_m2": 2.86, "shortest_distance_across_A": 2.02, "interface_dipole_eV": 0.34}, "standard_errors": {"electron_barrier_eV": 0.2, "hole_barrier_eV": 0.2, "interface_dipole_eV": 0.2}, "definitions": {"electron_barrier_eV": "The substrate's conduction edge less the Fermi level.", "hole_barrier_eV": "The Fermi level less the substrate's valence edge.", "work_of_separation_J_per_m2": "The energy to part the interface into two relaxed slabs, with the film still strained.", "shortest_distance_across_A": "The shortest distance between an atom of the substrate and one of the film.", "interface_dipole_eV": "How far joining raises the film's levels against the substrate's, from where a common vacuum level puts them.", "standard_errors": "Rough allowances for tied endings, a field in a slab, charge in r²SCAN's bands or a semimetal's gap on the k-mesh. They aren't statistical, and leave out the method's own error."}, "search": ["the learned potential PET-MAD, with D3's dispersion, relaxed 32 placings of 2 pairs of endings, and has a work of separation of 3.06 J/m² for this one", "In₆WO₁₂ ends, before relaxing and in one cell of its face, in O₃, O₃ at 0.5 Å, In₃W at 0.9 Å, In₃ at 1.3 Å", "TaB₂ ends, before relaxing and in one cell of its face, in Ta, B₂ at 1.7 Å"], "other_endings": [], "bonding": "shortest distance across 2.02 Å (Ta–O, the film's atom first); contacts within 1.17 times their covalent radii and 0.7 Å of both atoms' shortest: Ta–O 15.4 per nm² at 2.02–2.28 Å, Ta–In 3.8 per nm² at 2.82–3.23 Å", "structure": {"cell_A": [[9.497, 0.0, 0.0], [-4.748, 8.224, 0.0], [0.0, 0.0, 46.08]], "symbols": "O O O O O O In In In W In In In O O O O O O O O O O O O In In In W In In In O O O O O O O O O O O O In In In W In In In O O O O O O O O O O O O In In In W In In In O O O O O O O O O O O O In In In W In In In O O O O O O O O O O O O In In In W In In In O O O O O O O O O O O O In In In W In In In O O O O O O B B Ta B B Ta B B Ta B B Ta B B Ta B B Ta B B Ta B B Ta B B Ta B B Ta B B Ta B B Ta B B Ta B B Ta B B Ta B B Ta B B Ta B B Ta B B Ta B B Ta B B Ta B B Ta B B Ta B B Ta B B Ta B B Ta B B Ta B B Ta B B Ta B B Ta B B Ta B B Ta B B Ta B B Ta B B Ta B B Ta", "substrate_atoms": 133, "positions_from_the_learned_potential_A": [[0.8, 1.42, 6.53], [-3.93, 6.83, 6.53], [3.12, 8.22, 6.53], [4.02, 0.94, 6.97], [3.56, 4.27, 6.97], [6.67, 3.01, 6.97], [5.52, 4.82, 7.44], [6.16, 1.03, 7.44], [2.56, 2.37, 7.44], [9.49, 0.0, 7.35], [-0.98, 3.37, 7.88], [-1.34, 7.39, 7.88], [2.32, 5.69, 7.88], [0.89, 7.21, 8.02], [1.05, 3.85, 8.03], [-1.94, 5.39, 8.02], [4.11, 6.69, 8.64], [8.49, 1.32, 8.65], [1.65, 0.22, 8.64], [5.49, 4.18, 9.52], [5.62, 1.39, 9.52], [3.14, 2.66, 9.52], [-0.86, 3.71, 10.04], [-1.11, 7.11, 10.05], [1.97, 5.63, 10.05], [0.88, 7.52, 10.36], [1.32, 3.7, 10.36], [-2.21, 5.23, 10.36], [4.75, 2.74, 10.6], [3.89, 6.21, 10.75], [8.17, 1.75, 10.75], [2.18, 0.27, 10.75], [0.85, 1.81, 11.13], [-3.61, 6.59, 11.13], [2.76, 8.05, 11.13], [4.09, 1.28, 11.62], [3.81, 4.05, 11.62], [6.35, 2.9, 11.62], [0.66, 6.95, 12.49], [0.94, 4.18, 12.49], [-1.6, 5.32, 12.49], [3.9, 6.42, 13.0], [8.36, 1.64, 13.0], [1.98, 0.16, 13.0], [0.86, 2.05, 13.35], [-3.4, 6.45, 13.35], [2.54, 7.94, 13.35], [0.0, 5.48, 13.55], [3.88, 0.69, 13.74], [3.4, 4.52, 13.74], [6.96, 3.02, 13.74], [5.6, 4.54, 14.1], [5.88, 1.1, 14.1], [2.76, 2.58, 14.1], [-0.66, 4.02, 14.61], [-0.94, 6.79, 14.61], [1.6, 5.64, 14.61], [0.66, 1.47, 15.47], [-3.81, 6.92, 15.47], [3.15, 8.06, 15.47], [3.9, 0.94, 15.98], [3.61, 4.38, 15.98], [6.73, 2.9, 15.98], [5.61, 4.8, 16.33], [6.1, 0.97, 16.33], [2.54, 2.46, 16.33], [0.0, 0.0, 16.53], [-0.86, 3.43, 16.73], [-1.35, 7.26, 16.73], [2.21, 5.76, 16.73], [0.85, 7.28, 17.08], [1.13, 3.85, 17.08], [-1.98, 5.32, 17.08], [4.09, 6.76, 17.59], [8.56, 1.3, 17.59], [1.6, 0.16, 17.59], [5.41, 4.21, 18.45], [5.69, 1.44, 18.45], [3.15, 2.58, 18.45], [-0.85, 3.68, 18.96], [-1.13, 7.12, 18.96], [1.98, 5.65, 18.96], [0.86, 7.54, 19.32], [1.35, 3.71, 19.32], [-2.21, 5.2, 19.32], [4.75, 2.74, 19.51], [3.88, 6.17, 19.71], [8.15, 1.78, 19.71], [2.21, 0.28, 19.71], [0.85, 1.8, 20.06], [-3.61, 6.59, 20.06], [2.76, 8.06, 20.06], [4.09, 1.28, 20.57], [3.81, 4.05, 20.57], [6.35, 2.9, 20.57], [0.64, 6.87, 21.43], [1.12, 4.17, 21.65], [-1.55, 5.15, 21.41], [3.82, 6.41, 22.02], [8.4, 1.64, 22.03], [1.94, 0.19, 21.92], [0.91, 2.02, 22.28], [-3.34, 6.38, 22.22], [2.51, 7.98, 22.25], [-0.0, 5.45, 22.48], [3.91, 0.66, 22.64], [3.45, 4.43, 22.64], [6.89, 2.99, 22.71], [5.57, 4.56, 23.18], [5.89, 1.07, 23.0], [2.78, 2.49, 23.21], [-0.77, 4.08, 23.64], [-1.31, 6.77, 23.29], [1.13, 5.98, 23.85], [0.49, 1.67, 24.63], [-3.84, 7.18, 24.2], [3.03, 8.09, 24.74], [4.02, 0.75, 24.94], [3.32, 4.6, 24.78], [6.6, 2.83, 24.92], [5.3, 4.45, 25.57], [5.95, 1.06, 25.81], [2.69, 2.47, 25.42], [0.04, 0.02, 25.31], [-1.03, 3.57, 25.64], [-1.58, 7.12, 25.29], [2.21, 6.14, 25.7], [-0.49, 6.79, 27.17], [1.16, 3.98, 27.18], [-2.35, 5.43, 26.17], [4.4, 6.57, 26.48], [-0.52, 1.0, 27.09], [-3.07, 8.2, 26.43], [5.89, 4.86, 39.55], [4.3, 3.94, 39.55], [4.3, 5.77, 37.96], [5.89, 4.86, 36.35], [4.3, 3.95, 36.35], [4.3, 5.77, 34.74], [5.89, 4.86, 33.11], [4.3, 3.95, 33.11], [4.31, 5.78, 31.47], [5.88, 4.85, 29.85], [4.29, 3.94, 29.87], [4.31, 5.75, 28.3], [-0.44, 4.86, 39.55], [-2.03, 3.94, 39.55], [-2.03, 5.77, 37.96], [-0.45, 4.86, 36.35], [-2.03, 3.95, 36.35], [-2.03, 5.77, 34.74], [-0.45, 4.86, 33.11], [-2.03, 3.95, 33.11], [-2.04, 5.76, 31.47], [-0.46, 4.85, 29.86], [-2.03, 3.94, 29.82], [-1.99, 5.73, 28.26], [2.72, 4.86, 39.55], [1.14, 3.94, 39.55], [1.14, 5.77, 37.96], [2.72, 4.86, 36.35], [1.14, 3.95, 36.35], [1.14, 5.77, 34.74], [2.72, 4.86, 33.11], [1.14, 3.95, 33.11], [1.14, 5.77, 31.48], [2.72, 4.86, 29.86], [1.13, 3.95, 29.9], [1.11, 5.77, 28.31], [7.47, 2.12, 39.55], [5.89, 1.2, 39.55], [5.89, 3.03, 37.96], [7.47, 2.12, 36.35], [5.88, 1.2, 36.35], [5.89, 3.03, 34.74], [7.47, 2.12, 33.11], [5.89, 1.2, 33.11], [5.89, 3.04, 31.49], [7.46, 2.11, 29.87], [5.88, 1.21, 29.9], [5.83, 3.02, 28.38], [1.14, 2.12, 39.55], [-0.45, 1.2, 39.55], [-0.45, 3.03, 37.96], [1.14, 2.12, 36.35], [-0.45, 1.2, 36.35], [-0.45, 3.03, 34.74], [1.14, 2.12, 33.11], [-0.45, 1.2, 33.11], [-0.46, 3.03, 31.49], [1.15, 2.12, 29.88], [-0.45, 1.21, 29.9], [-0.41, 3.0, 28.31], [4.3, 2.12, 39.55], [2.72, 1.2, 39.55], [2.72, 3.03, 37.96], [4.3, 2.12, 36.35], [2.72, 1.2, 36.35], [2.72, 3.03, 34.74], [4.3, 2.12, 33.11], [2.72, 1.2, 33.11], [2.72, 3.03, 31.49], [4.3, 2.13, 29.89], [2.73, 1.21, 29.84], [2.7, 3.08, 28.31], [4.3, 7.6, 39.55], [2.72, 6.68, 39.55], [7.47, 0.29, 37.96], [4.3, 7.6, 36.35], [2.72, 6.69, 36.35], [7.47, 0.29, 34.74], [4.3, 7.6, 33.11], [2.72, 6.69, 33.11], [7.47, 0.29, 31.48], [4.31, 7.6, 29.83], [2.72, 6.69, 29.82], [7.43, 0.35, 28.37], [-2.03, 7.6, 39.55], [-3.61, 6.68, 39.55], [1.14, 0.29, 37.96], [-2.03, 7.6, 36.35], [-3.61, 6.69, 36.35], [1.14, 0.29, 34.74], [-2.03, 7.6, 33.11], [-3.61, 6.69, 33.11], [1.15, 0.28, 31.47], [-2.01, 7.58, 29.84], [-3.6, 6.68, 29.79], [1.15, 0.35, 28.33], [1.14, 7.6, 39.55], [-0.45, 6.68, 39.55], [4.3, 0.29, 37.96], [1.14, 7.6, 36.35], [-0.45, 6.69, 36.35], [4.3, 0.29, 34.74], [1.14, 7.6, 33.11], [-0.45, 6.69, 33.11], [4.3, 0.29, 31.49], [1.12, 7.6, 29.9], [-0.45, 6.67, 29.9], [4.36, 0.27, 28.4]], "relaxed_positions_A": [[0.8, 1.42, 6.53], [-3.93, 6.83, 6.53], [3.12, 8.22, 6.53], [4.02, 0.94, 6.97], [3.56, 4.27, 6.97], [6.67, 3.01, 6.97], [5.52, 4.82, 7.44], [6.16, 1.03, 7.44], [2.56, 2.37, 7.44], [9.49, 0.0, 7.35], [-0.98, 3.37, 7.88], [-1.34, 7.39, 7.88], [2.32, 5.69, 7.88], [0.89, 7.21, 8.02], [1.05, 3.85, 8.03], [-1.94, 5.39, 8.02], [4.11, 6.69, 8.64], [8.49, 1.32, 8.65], [1.65, 0.22, 8.64], [5.49, 4.18, 9.52], [5.62, 1.39, 9.52], [3.14, 2.66, 9.52], [-0.86, 3.71, 10.04], [-1.11, 7.11, 10.05], [1.97, 5.63, 10.05], [0.88, 7.52, 10.36], [1.32, 3.7, 10.36], [-2.21, 5.23, 10.36], [4.75, 2.74, 10.6], [3.89, 6.21, 10.75], [8.17, 1.75, 10.75], [2.18, 0.27, 10.75], [0.85, 1.81, 11.13], [-3.61, 6.59, 11.13], [2.76, 8.05, 11.13], [4.09, 1.28, 11.62], [3.81, 4.05, 11.62], [6.35, 2.9, 11.62], [0.66, 6.95, 12.49], [0.94, 4.18, 12.49], [-1.6, 5.32, 12.49], [3.9, 6.42, 13.0], [8.36, 1.64, 13.0], [1.98, 0.16, 13.0], [0.86, 2.05, 13.35], [-3.4, 6.45, 13.35], [2.54, 7.94, 13.35], [0.0, 5.48, 13.55], [3.88, 0.69, 13.74], [3.4, 4.52, 13.74], [6.96, 3.02, 13.74], [5.6, 4.54, 14.1], [5.88, 1.1, 14.1], [2.76, 2.58, 14.1], [-0.66, 4.02, 14.61], [-0.94, 6.79, 14.61], [1.6, 5.64, 14.61], [0.66, 1.47, 15.47], [-3.81, 6.92, 15.47], [3.15, 8.06, 15.47], [3.9, 0.94, 15.98], [3.61, 4.38, 15.98], [6.73, 2.9, 15.98], [5.61, 4.8, 16.33], [6.1, 0.97, 16.33], [2.54, 2.46, 16.33], [0.0, 0.0, 16.53], [-0.86, 3.43, 16.73], [-1.35, 7.26, 16.73], [2.21, 5.76, 16.73], [0.85, 7.28, 17.08], [1.13, 3.85, 17.08], [-1.98, 5.32, 17.08], [4.09, 6.76, 17.59], [8.56, 1.3, 17.59], [1.6, 0.16, 17.59], [5.41, 4.21, 18.45], [5.69, 1.44, 18.45], [3.15, 2.58, 18.45], [-0.85, 3.68, 18.96], [-1.13, 7.12, 18.96], [1.98, 5.65, 18.96], [0.86, 7.54, 19.32], [1.35, 3.71, 19.32], [-2.21, 5.2, 19.32], [4.75, 2.74, 19.51], [3.88, 6.17, 19.71], [8.15, 1.78, 19.71], [2.21, 0.28, 19.71], [0.85, 1.8, 20.06], [-3.61, 6.59, 20.06], [2.76, 8.06, 20.06], [4.09, 1.28, 20.57], [3.81, 4.05, 20.57], [6.35, 2.9, 20.57], [0.66, 6.88, 21.38], [1.05, 4.13, 21.55], [-1.53, 5.24, 21.36], [3.85, 6.41, 21.99], [8.4, 1.63, 22.0], [1.96, 0.19, 21.92], [0.9, 2.02, 22.34], [-3.29, 6.4, 22.24], [2.52, 7.94, 22.3], [0.04, 5.44, 22.45], [3.91, 0.68, 22.69], [3.53, 4.45, 22.71], [6.89, 2.96, 22.72], [5.63, 4.56, 23.0], [5.9, 1.07, 22.92], [2.78, 2.52, 23.2], [-0.74, 4.1, 23.61], [-1.2, 6.78, 23.33], [1.34, 5.92, 23.69], [0.51, 1.64, 24.62], [-3.78, 7.18, 24.22], [3.05, 8.09, 24.72], [4.05, 0.76, 24.96], [3.47, 4.6, 24.84], [6.56, 2.84, 24.89], [5.27, 4.33, 25.91], [5.96, 1.09, 25.91], [2.64, 2.42, 25.47], [0.06, -0.02, 25.35], [-1.09, 3.59, 25.65], [-1.58, 7.13, 25.33], [2.22, 6.1, 25.69], [-0.49, 6.78, 27.22], [1.09, 4.01, 27.22], [-2.37, 5.45, 26.2], [4.4, 6.68, 26.57], [-0.51, 1.06, 27.12], [-3.04, 8.26, 26.47], [5.87, 4.87, 39.59], [4.29, 3.96, 39.59], [4.29, 5.78, 38.0], [5.87, 4.87, 36.39], [4.29, 3.96, 36.39], [4.29, 5.79, 34.78], [5.87, 4.87, 33.15], [4.29, 3.96, 33.15], [4.28, 5.8, 31.51], [5.85, 4.87, 29.9], [4.27, 3.95, 29.91], [4.29, 5.79, 28.39], [-0.46, 4.87, 39.59], [-2.04, 3.96, 39.59], [-2.04, 5.78, 38.0], [-0.46, 4.87, 36.39], [-2.04, 3.96, 36.39], [-2.04, 5.79, 34.78], [-0.46, 4.87, 33.15], [-2.04, 3.96, 33.15], [-2.05, 5.79, 31.54], [-0.48, 4.88, 29.87], [-2.04, 3.96, 29.85], [-2.01, 5.74, 28.31], [2.71, 4.87, 39.59], [1.12, 3.96, 39.59], [1.12, 5.78, 38.0], [2.7, 4.87, 36.39], [1.12, 3.96, 36.39], [1.12, 5.79, 34.78], [2.7, 4.87, 33.15], [1.12, 3.96, 33.15], [1.13, 5.79, 31.53], [2.71, 4.88, 29.91], [1.11, 3.97, 29.94], [1.13, 5.78, 28.34], [7.45, 2.13, 39.59], [5.87, 1.22, 39.59], [5.87, 3.04, 38.0], [7.45, 2.13, 36.39], [5.87, 1.22, 36.39], [5.87, 3.05, 34.78], [7.45, 2.13, 33.15], [5.87, 1.22, 33.15], [5.88, 3.05, 31.53], [7.45, 2.14, 29.9], [5.87, 1.2, 29.93], [5.82, 3.04, 28.47], [1.12, 2.13, 39.59], [-0.46, 1.22, 39.59], [-0.46, 3.04, 38.0], [1.12, 2.13, 36.39], [-0.46, 1.22, 36.39], [-0.46, 3.05, 34.78], [1.12, 2.13, 33.15], [-0.46, 1.22, 33.15], [-0.46, 3.05, 31.52], [1.15, 2.14, 29.91], [-0.46, 1.23, 29.94], [-0.41, 2.99, 28.32], [4.29, 2.13, 39.59], [2.7, 1.22, 39.59], [2.7, 3.04, 38.0], [4.29, 2.13, 36.39], [2.7, 1.22, 36.39], [2.7, 3.05, 34.78], [4.29, 2.13, 33.15], [2.7, 1.22, 33.15], [2.7, 3.04, 31.53], [4.28, 2.15, 29.93], [2.72, 1.23, 29.87], [2.66, 3.1, 28.35], [4.29, 7.61, 39.59], [2.7, 6.7, 39.59], [7.45, 0.3, 38.0], [4.29, 7.61, 36.39], [2.7, 6.7, 36.39], [7.45, 0.3, 34.78], [4.29, 7.61, 33.15], [2.7, 6.7, 33.15], [7.44, 0.29, 31.51], [4.3, 7.63, 29.87], [2.7, 6.71, 29.86], [7.44, 0.36, 28.43], [-2.04, 7.61, 39.59], [-3.63, 6.7, 39.59], [1.12, 0.3, 38.0], [-2.04, 7.61, 36.39], [-3.63, 6.7, 36.39], [1.12, 0.3, 34.78], [-2.04, 7.61, 33.15], [-3.63, 6.7, 33.15], [1.13, 0.3, 31.51], [-2.02, 7.58, 29.86], [-3.61, 6.7, 29.82], [1.14, 0.37, 28.38], [1.12, 7.61, 39.59], [-0.46, 6.7, 39.59], [4.29, 0.3, 38.0], [1.12, 7.61, 36.39], [-0.46, 6.7, 36.39], [4.29, 0.3, 34.78], [1.12, 7.61, 33.15], [-0.46, 6.7, 33.15], [4.28, 0.31, 31.55], [1.09, 7.62, 29.93], [-0.46, 6.68, 29.94], [4.33, 0.27, 28.46]], "largest_force_eV_per_A": 0.047}, "notes_on_the_results": {"warnings": ["The Fermi level has reached r²SCAN's own conduction band, whose carriers hold it back, so the barriers are less sure. The edges are read just behind the relaxed atoms.", "The joined cell has rearranged, moving an atom of O in In₆WO₁₂ by 1.9 Å, and another search could end elsewhere.", "The crystals have begun to react or mix, and the values include that. These atoms have lost at least half of their shortest bonds to their own crystal, and are bonded to the other: 2 O of In₆WO₁₂ (from In to Ta)."]}, "run_times": ["structure search with the learned potential PET-MAD and D3 (241 atoms): 1,145 s on 16 vCPUs (AMD EPYC).", "r²SCAN+rVV10 potentials and edges of a bulk crystal in our DFT code (19 atoms): 9 s on 16 vCPUs (Intel Xeon).", "HSE06 band edges of a bulk crystal in our DFT code (19 atoms): 12 s on 60 vCPUs (AMD EPYC).", "r²SCAN+rVV10 relaxation of a slab in our DFT code, 3 runs (108 to 241 atoms): 63 to 814 s each on 16 vCPUs (AMD EPYC).", "r²SCAN+rVV10 single point of a slab in our DFT code (241 atoms): 220 s on 60 vCPUs (AMD EPYC).", "r²SCAN+rVV10 single point of a slab in our DFT code, 2 runs (108 to 133 atoms): 163 to 198 s each on 16 vCPUs (Intel Xeon)."]}